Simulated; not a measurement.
{"formula": "Ag3PO4", "space_group": "C2/c", "property": "elastic stiffness", "method": {"name": "r²SCAN, from the stresses under strains of about 1% with the atoms relaxed, at 0 K", "program": "dft", "known_error": "In our tests of r²SCAN on semiconductors and insulators without moments, the bulk modulus was typically 6% from the measured one (167 crystals), and the shear modulus 4%, mostly too high (57)."}, "notes": ["The constants are the independent ones, in Voigt's notation, with x along a and y in the plane of a and b.", "The first three moduli are a polycrystal's, as Hill's means of Reuss's and Voigt's bounds, and they give the sound speeds and the Debye temperature. The hydrostatic bulk modulus is a single crystal's, in the limit of zero pressure. The minimum conductivity is Cahill's estimate of what vibrations alone would carry in the same solid fully disordered, at high temperature, and isn't the crystal's.", "An elastically stable crystal can still have unstable vibrations.", "The remaining notes are on the crystal's structure and ground state.", "r²SCAN puts Cu's and Ag's filled d levels too high, so such a compound's gap is typically 0.8 to 1.5 eV too narrow, and can close."], "values": {"bulk_modulus_GPa": 83.9, "shear_modulus_GPa": 12.9, "young_modulus_GPa": 36.9, "poisson_ratio": 0.43, "elastically_stable": true, "elastic_constants_GPa": {"C11": 80.5, "C12": 71.8, "C13": 76.2, "C22": 111, "C23": 92.7, "C33": 130, "C44": 9.5, "C55": 16.6, "C66": 18.8, "C15": -2.3, "C25": 1.3, "C35": 0.1, "C46": 6.6}, "density_g_per_cm3": 6.28, "hydrostatic_bulk_modulus_GPa": 78.7, "bulk_modulus_bounds_GPa": [78.7, 89.2], "shear_modulus_bounds_GPa": [11.5, 14.3], "universal_anisotropy_index": 1.4, "bulk_over_shear_modulus": 6.49, "young_moduli_along_x_y_z_GPa": [28.5, 35.9, 44.5], "linear_compressibilities_along_x_y_z_per_TPa": [10.5, 2.27, -0.1], "longitudinal_sound_speed_km_per_s": 4.02, "transverse_sound_speed_km_per_s": 1.44, "mean_sound_speed_km_per_s": 1.63, "debye_temperature_K": 202, "minimum_lattice_thermal_conductivity_W_per_m_K": 0.66}, "measured": ["Measured on Ag3PO4 (cubic, P-43n): density 6.37 g/cm³ (298 K).", "Measured on Ag3PO4 (P-43n): density 6.37 g/cm³."], "structure": {"cell": {"a": 9.996, "b": 4.942, "c": 9.988, "beta": 116.16}, "sites": [["Ag", "4a", 0, 0, 0], ["Ag", "8f", 0.2369, 0.447, 0.0955], ["P", "4e", 0, 0.5084, 0.25], ["O", "8f", 0.084, 0.3278, 0.389], ["O", "8f", 0.1124, 0.312, 0.7224]], "relaxed_in": "r²SCAN", "starting_structure": "a guess, made by putting other elements into another crystal's structure, and relaxing or resizing it with learned potentials"}, "ground_state": {"method": "r²SCAN", "program": "dft", "energy_above_hull_meV_per_atom": 0, "magnetic_order": "none"}, "run_times": {"this_property": ["r²SCAN relaxation in a fixed cell for the elastic constants, 9 runs (16 atoms, 240 k-points): from 16 s (2 steps) to 54 s (6 steps) on 16 vCPUs (AMD EPYC), summing to 5.6 min.", "r²SCAN single point for the elastic constants (16 atoms, 240 k-points): 12 s on 16 vCPUs (AMD EPYC).", "Together these used 93 vCPU-minutes."]}}